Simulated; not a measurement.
{"material": "C2/c NdNbO₄(22-1) on P2₁/c La₂SiO₅(100)", "family": "junctions of semiconductors and insulators", "design": {"substrate": "La2SiO5", "film": "NdNbO4", "fit": 1}, "method": "One abrupt interface between two stoichiometric slabs in vacuum, at 0 K, with the film strained to the substrate. Indices are on the axes of each space group's standard setting. Each crystal was relaxed beforehand in r²SCAN+rVV10 in VASP. The learned potential PET-MAD ranked its faces and endings, and with D3 chose the arrangement, and but for magnetic metals and some other magnets set the film's thinning and inner displacements and each slab's far face, which DFT holds as they are. r²SCAN+rVV10 in our DFT code (PAW, 480 eV, dipole correction) relaxed up to 6 Å on each side of the interface, and the same atoms of each slab alone, for up to three pairs of endings. The values are those of the pair with the highest work of separation less the cost of its two cuts, which is the potential's less what the bare slabs gain in DFT. Band edges are those of the unstrained bulk crystals in HSE06, plus any spin–orbit shift from r²SCAN in VASP, lined up by the atoms' potentials in each slab's middle, and followed to the interface along any field there.", "check_against_measurements": {"summary": "The valence offsets were compared with published measurements on 103 pairs, whatever face was measured, and the conduction offsets on 40, many of them derived from measured gaps. They were 0.91 and 0.93 eV off (root mean square). Half of the valence offsets were within 0.38 eV, but 19 missed by over 1 eV, and the worst by 3.9 eV. Sorted afterwards, those with a face that is said to be made neutral by a partly filled plane, or with a warning of a field, did no better than predicting no change, and those with a gap of over 6 eV were about 1.2 eV off. The work and the dipole are unchecked. About a fifth of the library was added after this comparison: most of its magnets, ordered alloys and semimetals, every crystal of over 24 atoms, and those with Pr, Nd or a noble gas.", "properties": {"valence offset": {"bar": "missed, with a mean error in a change of 0.92 eV, against a bar of 0.35 and 1.76 for predicting no change", "least_change_taken_as_resolved": "0.95 eV"}, "conduction offset": {"bar": "missed, with a mean error in a change of 0.70 eV, against a bar of 0.35 and 1.42 for predicting no change", "least_change_taken_as_resolved": "0.95 eV"}}}, "warnings": ["The 4f electrons of Nd are held in the core, as for a trivalent atom, by pslibrary's PAW files with an added f projector that was set by agreement with VASP.", "Only those faces of La₂SiO₅ that have small cells were tried, so it may have one of lower energy.", "In real NdNbO₄, 4f levels can lie inside this gap, which may then be narrower by half an eV or more, and neither code has them.", "Nothing tests how far the two crystals would react in time, or whether this interface could be grown. Other faces, endings or oxygen contents can give very different values."], "caution": "Some of these results are doubtful; see the notes after them.", "substrate": {"formula": "La2SiO5", "space_group": "P2_1/c", "lattice_lengths_A": [9.279, 7.502, 7.012], "face": "(100)", "cells_in_the_ending": 1, "outer_planes_before_relaxing": "La₂O₂, O₂ at 0.4 Å, Si₂O₂ at 1.0 Å, O₄ at 2.6 Å", "on_the_relaxed_bare_face": "each element's outermost atom lies at a depth of 0.0 Å for O, 0.1 Å for La and 0.6 Å for Si", "hse06_gap_eV": 6.24, "r2scan_rvv10_gap_without_spin_orbit_coupling_eV": 5.07, "spin_orbit_coupling_included": true, "bare_ionisation_energy_eV": 6.04, "bare_electron_affinity_eV": -0.2}, "film": {"formula": "NdNbO4", "space_group": "C2/c", "lattice_lengths_A": [7.228, 11.286, 5.157], "face": "(22-1)", "cells_in_the_ending": 1, "outer_planes_before_relaxing": "O, O₃ at 1.1 Å, Nd₂Nb₂ at 1.7 Å, O₃ at 2.3 Å", "on_the_relaxed_bare_face": "each element's outermost atom lies at a depth of 0.0 Å for O, 1.7 Å for Nb and 1.8 Å for Nd", "note": "The lattice lengths are the unstrained crystal's, and the bare levels the strained film's.", "hse06_gap_eV": 5.18, "r2scan_rvv10_gap_without_spin_orbit_coupling_eV": 4.12, "spin_orbit_coupling_included": true, "bare_ionisation_energy_eV": 8.14, "bare_electron_affinity_eV": 2.95}, "fit": "1 cell of NdNbO₄(22-1) on 1 of La₂SiO₅(100), with [1-10] along [001], in 52.6 Å² and 168 atoms; the film is strained by +5.0% and −3.9% in the plane and +0.7% along its normal", "values": {"valence_offset_eV": -0.03, "conduction_offset_eV": -1.09, "work_of_separation_J_per_m2": 1.7, "shortest_distance_across_A": 2.35, "interface_dipole_eV": 2.06, "alignment": "between types I and II, as the two valence edges are nearly level"}, "standard_errors": {}, "definitions": {"valence_offset_eV": "The film's valence edge less the substrate's.", "conduction_offset_eV": "The film's conduction edge less the substrate's.", "work_of_separation_J_per_m2": "The energy to part the interface into two relaxed slabs, with the film still strained.", "shortest_distance_across_A": "The shortest distance between an atom of the substrate and one of the film.", "interface_dipole_eV": "How far joining raises the film's levels against the substrate's, from where a common vacuum level puts them."}, "search": ["the learned potential PET-MAD, with D3's dispersion, relaxed 32 placings, and has a work of separation of 1.59 J/m² for this one", "La₂SiO₅ ends, before relaxing and in one cell of its face, in La₂O₂, O₂ at 0.4 Å, Si₂O₂ at 1.0 Å, O₄ at 2.6 Å", "NdNbO₄ ends, before relaxing and in one cell of its face, in O, O₃ at 1.1 Å, Nd₂Nb₂ at 1.7 Å, O₃ at 2.3 Å", "the potential has no spin, and was given La in place of Nd"], "other_endings": [], "bonding": "shortest distance across 2.35 Å (O–La, the film's atom first); contacts within 1.17 times their covalent radii and 0.7 Å of both atoms' shortest: O–La 7.6 per nm² at 2.35–2.51 Å, Nd–O 9.5 per nm² at 2.52–2.93 Å", "structure": {"cell_A": [[7.012, 0.0, 0.0], [0.0, 7.502, 0.0], [0.0, 0.0, 57.6]], "symbols": "O O La La O O Si Si O O O O O O La La La La O O O O O O Si Si O O La La O O O O La La O O Si Si O O O O O O La La La La O O O O O O Si Si O O La La O O O O La La O O Si Si O O O O O O La La La La O O O O O O Si Si O O La La O O O O O O Nb Nd Nd Nb O O O O O O O O Nb Nd Nd Nb O O O O O O O O Nb Nd Nd Nb O O O O O O O O Nb Nd Nd Nb O O O O O O O O Nb Nd Nd Nb O O O O O O O O Nb Nd Nd Nb O O O O", "substrate_atoms": 96, "positions_from_the_learned_potential_A": [[3.19, 2.06, 6.66], [6.69, 1.68, 6.67], [3.08, 4.42, 6.64], [6.58, 6.83, 6.64], [5.38, 4.18, 6.62], [1.88, 7.06, 6.62], [3.0, 0.57, 7.25], [6.5, 3.17, 7.25], [0.81, 4.18, 7.29], [4.32, 7.07, 7.29], [2.75, 0.82, 8.89], [6.26, 2.93, 8.9], [3.13, 4.63, 8.89], [6.64, 6.61, 8.89], [0.79, 4.69, 9.77], [4.3, 6.56, 9.77], [4.02, 2.74, 10.02], [0.52, 1.01, 10.02], [1.76, 2.82, 10.9], [5.26, 0.93, 10.9], [2.02, 6.49, 10.97], [5.53, 4.76, 10.97], [4.12, 3.22, 12.48], [0.61, 0.53, 12.48], [1.83, 6.92, 12.53], [5.33, 4.34, 12.53], [6.6, 3.47, 13.11], [3.09, 0.28, 13.11], [1.92, 2.6, 13.33], [5.43, 1.15, 13.33], [1.59, 5.65, 13.49], [5.09, 5.61, 13.49], [0.29, 1.86, 15.12], [3.79, 1.89, 15.12], [6.96, 4.91, 15.28], [3.46, 6.35, 15.28], [2.29, 4.03, 15.5], [5.79, 7.22, 15.5], [0.05, 0.58, 16.07], [3.55, 3.17, 16.07], [4.77, 4.28, 16.13], [1.26, 6.97, 16.13], [6.86, 0.99, 17.65], [3.36, 2.76, 17.65], [0.12, 4.7, 17.71], [3.62, 6.55, 17.71], [4.86, 4.69, 18.6], [1.36, 6.57, 18.6], [1.06, 2.82, 18.8], [4.57, 0.94, 18.8], [5.81, 2.8, 19.7], [2.3, 0.95, 19.7], [6.07, 6.51, 19.75], [2.57, 4.74, 19.75], [1.16, 3.22, 21.28], [4.66, 0.53, 21.28], [5.88, 6.92, 21.33], [2.37, 4.34, 21.33], [3.64, 3.47, 21.91], [0.13, 0.28, 21.91], [5.97, 2.6, 22.12], [2.47, 1.15, 22.12], [5.64, 5.65, 22.28], [2.13, 5.61, 22.28], [4.34, 1.86, 23.91], [0.83, 1.89, 23.91], [4.0, 4.91, 24.07], [0.5, 6.35, 24.07], [6.34, 4.03, 24.29], [2.83, 7.22, 24.29], [4.1, 0.58, 24.87], [0.59, 3.17, 24.87], [1.8, 4.28, 24.92], [5.31, 6.97, 24.92], [3.9, 0.97, 26.45], [0.39, 2.77, 26.44], [4.16, 4.72, 26.48], [0.64, 6.53, 26.48], [1.89, 4.72, 27.41], [5.38, 6.53, 27.43], [5.14, 2.87, 27.62], [1.6, 0.93, 27.47], [2.82, 2.79, 28.36], [6.33, 0.98, 28.39], [3.3, 6.15, 28.9], [6.63, 4.72, 28.56], [5.24, 3.32, 30.18], [1.68, 0.39, 29.81], [2.94, 6.93, 30.3], [6.4, 4.51, 30.2], [0.73, 3.87, 30.87], [4.08, 0.53, 30.73], [2.87, 2.68, 30.69], [6.48, 0.87, 30.73], [2.71, 6.02, 31.63], [6.04, 5.95, 30.84], [1.09, 6.69, 50.98], [6.66, 4.42, 49.93], [4.32, 6.26, 49.88], [3.9, 3.24, 49.62], [5.02, 4.7, 49.19], [1.47, 3.07, 49.15], [4.79, 0.97, 49.23], [1.38, 6.77, 49.28], [2.43, 0.85, 49.11], [2.03, 5.17, 48.4], [6.74, 7.23, 48.47], [6.29, 2.64, 47.99], [4.99, 5.0, 47.29], [4.44, 0.78, 46.93], [2.15, 2.64, 46.87], [1.74, 7.24, 46.28], [2.86, 1.18, 45.96], [6.28, 6.82, 46.08], [2.75, 4.95, 46.08], [6.13, 3.1, 46.18], [0.26, 4.54, 45.81], [6.79, 1.61, 45.3], [4.43, 3.23, 45.34], [4.02, 6.7, 44.81], [2.67, 1.54, 44.09], [2.38, 4.75, 43.66], [6.96, 6.45, 43.7], [6.54, 3.54, 43.14], [0.68, 4.97, 42.89], [4.09, 3.1, 42.89], [0.56, 1.23, 42.95], [3.98, 6.86, 42.95], [5.12, 0.79, 42.7], [4.7, 5.38, 42.13], [2.29, 7.1, 42.17], [1.98, 2.81, 41.75], [0.63, 5.15, 41.03], [0.34, 0.86, 40.6], [4.93, 2.56, 40.64], [4.51, 7.15, 40.08], [5.65, 1.07, 39.83], [2.06, 6.71, 39.83], [5.54, 4.84, 39.88], [1.94, 2.97, 39.89], [3.09, 4.4, 39.63], [2.66, 1.49, 39.07], [0.26, 3.21, 39.11], [6.96, 6.42, 38.69], [5.61, 1.26, 37.97], [5.18, 4.76, 37.44], [2.77, 6.34, 37.47], [2.38, 3.39, 36.97], [3.46, 4.86, 36.59], [6.92, 3.08, 36.74], [3.39, 1.08, 36.73], [6.7, 6.74, 36.79], [0.8, 0.7, 36.24], [0.45, 5.33, 35.9], [5.11, 7.07, 35.84], [4.7, 2.84, 35.6], [3.28, 5.23, 34.77], [2.88, 0.69, 34.36], [0.5, 2.79, 34.47], [0.11, 7.02, 33.59], [1.11, 1.08, 33.9], [4.61, 6.72, 33.3], [1.15, 4.85, 33.27], [4.78, 3.08, 33.74], [5.75, 4.59, 33.33], [5.45, 1.56, 32.94], [3.16, 3.36, 32.93], [1.31, 1.51, 32.16]], "relaxed_positions_A": [[3.19, 2.06, 6.66], [6.69, 1.68, 6.67], [3.08, 4.42, 6.64], [6.58, 6.83, 6.64], [5.38, 4.18, 6.62], [1.88, 7.06, 6.62], [3.0, 0.57, 7.25], [6.5, 3.17, 7.25], [0.81, 4.18, 7.29], [4.32, 7.07, 7.29], [2.75, 0.82, 8.89], [6.26, 2.93, 8.9], [3.13, 4.63, 8.89], [6.64, 6.61, 8.89], [0.79, 4.69, 9.77], [4.3, 6.56, 9.77], [4.02, 2.74, 10.02], [0.52, 1.01, 10.02], [1.76, 2.82, 10.9], [5.26, 0.93, 10.9], [2.02, 6.49, 10.97], [5.53, 4.76, 10.97], [4.12, 3.22, 12.48], [0.61, 0.53, 12.48], [1.83, 6.92, 12.53], [5.33, 4.34, 12.53], [6.6, 3.47, 13.11], [3.09, 0.28, 13.11], [1.92, 2.6, 13.33], [5.43, 1.15, 13.33], [1.59, 5.65, 13.49], [5.09, 5.61, 13.49], [0.29, 1.86, 15.12], [3.79, 1.89, 15.12], [6.96, 4.91, 15.28], [3.46, 6.35, 15.28], [2.29, 4.03, 15.5], [5.79, 7.22, 15.5], [0.05, 0.58, 16.07], [3.55, 3.17, 16.07], [4.77, 4.28, 16.13], [1.26, 6.97, 16.13], [6.86, 0.99, 17.65], [3.36, 2.76, 17.65], [0.12, 4.7, 17.71], [3.62, 6.55, 17.71], [4.86, 4.69, 18.6], [1.36, 6.57, 18.6], [1.06, 2.82, 18.8], [4.57, 0.94, 18.8], [5.81, 2.8, 19.7], [2.3, 0.95, 19.7], [6.07, 6.51, 19.75], [2.57, 4.74, 19.75], [1.16, 3.22, 21.28], [4.66, 0.53, 21.28], [5.88, 6.92, 21.33], [2.37, 4.34, 21.33], [3.64, 3.47, 21.91], [0.13, 0.28, 21.91], [5.97, 2.6, 22.12], [2.47, 1.15, 22.12], [5.64, 5.65, 22.28], [2.13, 5.61, 22.28], [4.34, 1.86, 23.91], [0.83, 1.89, 23.91], [4.0, 4.91, 24.07], [0.5, 6.35, 24.07], [6.34, 4.03, 24.29], [2.83, 7.22, 24.29], [4.1, 0.58, 24.87], [0.59, 3.17, 24.87], [1.8, 4.28, 24.92], [5.31, 6.97, 24.92], [3.9, 0.96, 26.46], [0.39, 2.77, 26.44], [4.16, 4.72, 26.49], [0.64, 6.53, 26.5], [1.89, 4.72, 27.41], [5.38, 6.53, 27.44], [5.14, 2.87, 27.64], [1.6, 0.93, 27.49], [2.82, 2.8, 28.37], [6.33, 0.98, 28.39], [3.29, 6.11, 28.93], [6.64, 4.72, 28.59], [5.26, 3.31, 30.23], [1.67, 0.35, 29.81], [2.94, 6.91, 30.33], [6.39, 4.53, 30.24], [0.74, 3.94, 30.94], [4.06, 0.54, 30.74], [2.88, 2.7, 30.71], [6.47, 0.86, 30.74], [2.73, 6.03, 31.69], [5.99, 5.98, 30.85], [1.08, 6.73, 50.84], [6.66, 4.46, 49.79], [4.32, 6.29, 49.73], [3.9, 3.27, 49.48], [5.01, 4.74, 49.05], [1.46, 3.11, 49.01], [4.79, 1.0, 49.09], [1.38, 6.81, 49.13], [2.42, 0.89, 48.96], [2.03, 5.2, 48.26], [6.73, 7.26, 48.33], [6.28, 2.67, 47.85], [4.98, 5.04, 47.15], [4.44, 0.82, 46.79], [2.14, 2.68, 46.72], [1.74, 7.27, 46.14], [2.85, 1.21, 45.82], [6.28, 6.85, 45.94], [2.75, 4.98, 45.94], [6.13, 3.14, 46.04], [0.25, 4.57, 45.67], [6.78, 1.64, 45.15], [4.43, 3.26, 45.19], [4.01, 6.73, 44.67], [2.66, 1.58, 43.95], [2.37, 4.79, 43.52], [6.96, 6.49, 43.56], [6.53, 3.58, 43.0], [0.67, 5.0, 42.75], [4.09, 3.13, 42.75], [0.55, 1.27, 42.8], [3.97, 6.9, 42.81], [5.11, 0.82, 42.55], [4.69, 5.41, 41.99], [2.28, 7.14, 42.03], [1.97, 2.84, 41.61], [0.62, 5.19, 40.89], [0.33, 0.9, 40.46], [4.92, 2.59, 40.5], [4.5, 7.19, 39.94], [5.65, 1.11, 39.69], [2.05, 6.74, 39.69], [5.53, 4.88, 39.74], [1.94, 3.0, 39.75], [3.08, 4.43, 39.49], [2.66, 1.52, 38.93], [0.25, 3.24, 38.97], [6.95, 6.45, 38.55], [5.6, 1.29, 37.83], [5.16, 4.73, 37.37], [2.76, 6.39, 37.4], [2.36, 3.38, 36.89], [3.43, 4.87, 36.55], [6.9, 3.09, 36.65], [3.41, 1.1, 36.65], [6.73, 6.76, 36.66], [0.82, 0.75, 36.16], [0.47, 5.31, 35.83], [5.11, 7.06, 35.77], [4.71, 2.84, 35.56], [3.26, 5.25, 34.74], [2.91, 0.7, 34.33], [0.49, 2.8, 34.4], [0.13, 7.02, 33.58], [1.13, 1.08, 33.89], [4.61, 6.71, 33.29], [1.16, 4.86, 33.27], [4.81, 3.08, 33.71], [5.76, 4.61, 33.3], [5.44, 1.52, 32.93], [3.15, 3.36, 32.95], [1.33, 1.5, 32.13]], "largest_force_eV_per_A": 0.021}, "notes_on_the_results": {"warnings": ["In the slab of NdNbO₄, the elements' potentials have shifted from the bulk's by amounts that differ by 0.53 eV, and their mean places its edges.", "In the joined cell, through much of the slab of NdNbO₄, some distances between neighbours have changed by about 0.5 Å beyond any strain, so it may no longer have the structure that is named."]}, "run_times": ["structure search with the learned potential PET-MAD and D3 (168 atoms): 429 s on 16 vCPUs (AMD EPYC).", "r²SCAN+rVV10 potentials and edges of a bulk crystal in our DFT code, 2 runs (12 to 32 atoms): 11 to 19 s each on 16 vCPUs (Intel Xeon).", "HSE06 band edges of a bulk crystal in our DFT code (32 atoms): 12 s on 60 vCPUs (AMD EPYC).", "HSE06 band edges of a bulk crystal in our DFT code (12 atoms): 70 s on 16 vCPUs (AMD EPYC).", "r²SCAN+rVV10 relaxation of a slab in our DFT code, 3 runs (72 to 168 atoms): 92 to 222 s each on 16 vCPUs (AMD EPYC, Intel Xeon).", "r²SCAN+rVV10 single point of a slab in our DFT code, 3 runs (72 to 168 atoms): 62 to 352 s each on 16 vCPUs (AMD EPYC, Intel Xeon)."]}